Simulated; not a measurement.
{"series": "Single impacts of Xe on bare Pt(111), at 45° from the normal, aimed at point 24 of an evenly scattered sequence", "what_changes": "the impact's energy", "about": "These values are gathered from the members' own records, and the series may have further members that aren't given here. A pair of members is compared in the methods that have both. The methods disagree on it if two put it in opposite orders, each by more than any stated margin, and it's otherwise too close to tell if one is within that margin. Signs are counted likewise. A percentage is null where the mean size is within the margin. Agreement between methods doesn't show that they're right.", "quantities": [{"quantity": "the share of its energy that the projectile takes away, in %", "methods_and_checks": ["Each value is from one trajectory of a neutral atom into a slab at rest, by Born–Oppenheimer dynamics in VASP in the functional that is named. In r²SCAN this method passed our check against measured scattering and trapping of noble gases on Pt and W, which doesn't test damage or sputtering. The periodic cells are small, which can change what leaves and the damage. Such cells were tested against much larger ones with Ar, on a learned potential. Where either cell lost an atom off its top, both lost as many in about 70%. The counts of broken bonds differed by 28% of their mean. Bonds are judged by distance."], "members": [{"member": "4 eV", "note": "In r²SCAN: The Xe is reflected, and keeps 2.48 eV (61.9% of its energy). Nothing else leaves within 449 fs. No bond is left broken or new.", "r²SCAN": 61.9}, {"member": "6.8 eV", "note": "In r²SCAN: The Xe is reflected, and keeps 3.54 eV (52.1% of its energy). Nothing else leaves within 379 fs. No bond is left broken or new.", "r²SCAN": 52.1}, {"member": "14.3 eV", "note": "In r²SCAN: The Xe is reflected, and keeps 5.37 eV (37.5% of its energy). Nothing else leaves within 312 fs. No bond is left broken or new.", "r²SCAN": 37.5, "PBEsol": 34.8, "RPBE": 42.0}]}, {"quantity": "the projectile's greatest depth beneath the host's highest atom, in Å", "methods_and_checks": ["Each value is from one trajectory of a neutral atom into a slab at rest, by Born–Oppenheimer dynamics in VASP in the functional that is named. In r²SCAN this method passed our check against measured scattering and trapping of noble gases on Pt and W, which doesn't test damage or sputtering."], "members": [{"member": "4 eV", "r²SCAN": -2.01}, {"member": "6.8 eV", "r²SCAN": -1.82}, {"member": "14.3 eV", "r²SCAN": -1.58, "PBEsol": -1.56, "RPBE": -1.62}]}, {"quantity": "the greatest kinetic energy of any of the slab's atoms, in eV", "methods_and_checks": ["Each value is from one trajectory of a neutral atom into a slab at rest, by Born–Oppenheimer dynamics in VASP in the functional that is named. In r²SCAN this method passed our check against measured scattering and trapping of noble gases on Pt and W, which doesn't test damage or sputtering."], "members": [{"member": "4 eV", "r²SCAN": 0.34}, {"member": "6.8 eV", "r²SCAN": 1.46}, {"member": "14.3 eV", "r²SCAN": 5.91, "PBEsol": 6.29, "RPBE": 5.55}]}, {"quantity": "the potential energy at the step with the greatest force on the projectile, in eV", "methods_and_checks": ["Single points in VASP on structures from one r²SCAN trajectory for each member, counted from the slab at rest and the projectile far away. All the methods share those structures, and what an impact leaves is partly chance, so their agreement doesn't make a jump between members a trend. No such energy has been checked against a measurement."], "members": [{"member": "4 eV", "r²SCAN": 1.42, "r²SCAN+rVV10": 1.09, "PBEsol": 0.93, "RPBE": 2.24}, {"member": "6.8 eV", "r²SCAN": 2.86, "r²SCAN+rVV10": 2.48, "PBEsol": 2.21, "RPBE": 3.71}, {"member": "14.3 eV", "r²SCAN": 6.99, "r²SCAN+rVV10": 6.64, "PBEsol": 6.24, "RPBE": 8.03}], "agreement": {"margin": 0.2, "all methods": {"on_each_member's_sign": {"agree": 3, "disagree": 0}, "on_each_pair's_order": {"agree": 3, "disagree": 0}}, "r²SCAN+rVV10 against r²SCAN": {"on_each_member's_sign": {"agree": 3, "disagree": 0}, "on_each_pair's_order": {"agree": 3, "disagree": 0}, "mean_difference": -0.353, "mean_absolute_difference_as_percent_of_the_mean_size": 9.4, "mean_absolute_difference_in_changes_between_members_as_percent_of_their_mean_size": 0.9}, "PBEsol against r²SCAN": {"on_each_member's_sign": {"agree": 3, "disagree": 0}, "on_each_pair's_order": {"agree": 3, "disagree": 0}, "mean_difference": -0.63, "mean_absolute_difference_as_percent_of_the_mean_size": 16.8, "mean_absolute_difference_in_changes_between_members_as_percent_of_their_mean_size": 4.7}, "RPBE against r²SCAN": {"on_each_member's_sign": {"agree": 3, "disagree": 0}, "on_each_pair's_order": {"agree": 3, "disagree": 0}, "mean_difference": 0.903, "mean_absolute_difference_as_percent_of_the_mean_size": 24.0, "mean_absolute_difference_in_changes_between_members_as_percent_of_their_mean_size": 3.9}}}]}